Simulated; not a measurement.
{"formula": "YCmV2O8", "space_group": "I-4m2", "property": "magnetic ground state among collinear orders", "method": {"name": "r²SCAN", "program": "dft", "known_error": "On compounds of Ce, Yb and the actinides in our tests, it told rightly whether a magnet has a net moment or is an antiferromagnet in 29 of 41, and gave moments to 30 of 43 that have no magnetic order."}, "notes": ["The moments are spins alone, and a site's is that within a sphere whose radius is about 0.4 of its atom's shortest bond.", "A label such as V1 counts that element's sites, in the structure's order.", "The values with spin–orbit coupling rest on a further run, with no atom moved and the spins started along c. All the others leave it out.", "Nearly all the compounds of Cm from which the hull is built are copies of like elements' compounds, so a missing competing phase is likelier than usual.", "The gap in r²SCAN is typically 20 to 30% too narrow, by our tests.", "With spin–orbit coupling a gap in r²SCAN is usually too narrow, so it needn't be nearer the real one than the gap without."], "caution": "Some of these results are doubtful; see the notes after them.", "structure": {"cell": {"a": 7.218, "c": 6.345}, "sites": [["Y", "2a", 0, 0, 0], ["Cm", "2c", 0, 0.5, 0.25], ["V", "2b", 0, 0, 0.5], ["V", "2d", 0, 0.5, 0.75], ["O", "8i", 0.18, 0, 0.6745], ["O", "8i", 0.315, 0, 0.0815]], "relaxed_in": "r²SCAN", "starting_structure": "a guess, made by putting other elements into another crystal's structure, with its cell estimated from like compounds, by learned potentials and a fit to DFT's volumes"}, "values": {"magnetic_order": "ferromagnetic", "kind_of_order_is_decided_in_this_method": false, "net_moment_μB_per_formula_unit": 7.0, "magnetisation_T": 0.49, "site_moments_μB": {"Cm": 6.41, "V1": 0.03}, "with_spin_orbit": {"sizes_of_spin_moments_μB": {"Cm": 6.22}, "net_spin_moment_μB_per_formula_unit": 6.83}, "without_it_on_the_same_k_points": {"sizes_of_spin_moments_μB": {"Cm": 6.41}, "net_spin_moment_μB_per_formula_unit": 7.0}, "list_of_orders": [{"order": "spins opposed in half of the Cm–Cm pairs at 6.01 Å, all at 6.35 Å and all at 7.22 Å", "energy_meV_per_magnetic_atom": -0.3}, {"order": "spins opposed in half of the Cm–Cm pairs at 6.01 Å, all at 6.35 Å and half at 7.22 Å", "energy_meV_per_magnetic_atom": -0.2}, {"order": "spins opposed in half of the Cm–Cm pairs at 6.01 Å, none at 6.35 Å and all at 7.22 Å", "energy_meV_per_magnetic_atom": -0.2}, {"order": "parallel spins", "energy_meV_per_magnetic_atom": 0}, {"order": "spins opposed in all of the Cm–Cm pairs at 6.01 Å, none at 6.35 Å and none at 7.22 Å", "energy_meV_per_magnetic_atom": 0.0}]}, "ground_state": {"method": "r²SCAN", "program": "dft", "energy_above_hull_meV_per_atom": 5}, "notes_on_the_results": {"notes": ["By their coarse meshes of k-points, the list's energies can be several meV off.", "The lowest orders that were compared lie within 1 meV per magnetic atom of each other, so in this method the crystal would order only below about 10 K, if at all, unless other pairs of spins couple more strongly.", "The magnetic order is undecided, since the lowest states are too close to rank with confidence. One of them has opposed spins and no net moment, and the values are for another.", "No state is clearly lower than this one, of those found from five collinear starts. The list's distances and energies, per Cm, are from rougher runs with fewer k-points, on the structure relaxed from parallel spins. With the full k-points, and relaxed only where that promised a gain, the best other state lies 0.4 meV per Cm lower. That is so slight that parallel spins are shown by convention. The gap depends on the order: in r²SCAN and on the same k-points, another state, with opposed spins and no net moment, has a gap that is 0.10 eV wider."]}}